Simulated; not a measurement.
{"material": "F-43m ZnS(110) on R-3c CaCO₃(21-34)", "family": "junctions of semiconductors and insulators", "design": {"substrate": "CaCO3", "film": "ZnS", "fit": 1}, "method": "One abrupt interface between two stoichiometric slabs in vacuum, at 0 K, with the film strained to the substrate. Indices are on the axes of each space group's standard setting. Each crystal was relaxed beforehand in r²SCAN+rVV10 in VASP. The learned potential PET-MAD ranked its faces and endings, and with D3 chose the arrangement, and but for magnetic metals and some other magnets set the film's thinning and inner displacements and each slab's far face, which DFT holds as they are. r²SCAN+rVV10 in our DFT code (PAW, 480 eV, dipole correction) relaxed up to 6 Å on each side of the interface, and the same atoms of each slab alone, for up to three pairs of endings. The values are those of the pair with the highest work of separation less the cost of its two cuts, which is the potential's less what the bare slabs gain in DFT. Band edges are those of the unstrained bulk crystals in HSE06, plus any spin–orbit shift from r²SCAN in VASP, lined up by the atoms' potentials in each slab's middle, and followed to the interface along any field there.", "check_against_measurements": {"summary": "The valence offsets were compared with published measurements on 103 pairs, whatever face was measured, and the conduction offsets on 40, many of them derived from measured gaps. They were 0.91 and 0.93 eV off (root mean square). Half of the valence offsets were within 0.38 eV, but 19 missed by over 1 eV, and the worst by 3.9 eV. Sorted afterwards, those with a face that is said to be made neutral by a partly filled plane, or with a warning of a field, did no better than predicting no change, and those with a gap of over 6 eV were about 1.2 eV off. The work and the dipole are unchecked. About a fifth of the library was added after this comparison: most of its magnets, ordered alloys and semimetals, every crystal of over 24 atoms, and those with Pr, Nd or a noble gas.", "properties": {"valence offset": {"bar": "missed, with a mean error in a change of 0.92 eV, against a bar of 0.35 and 1.76 for predicting no change", "least_change_taken_as_resolved": "0.95 eV"}, "conduction offset": {"bar": "missed, with a mean error in a change of 0.70 eV, against a bar of 0.35 and 1.42 for predicting no change", "least_change_taken_as_resolved": "0.95 eV"}}}, "known_limit": "Our DFT code often warns that a k-mesh, which is shifted off Γ, lacks the crystal's symmetry. For 107 bulk crystals with that warning, the HSE06 gaps were within 0.1 eV of VASP's. Its effect on the slabs is untested.", "warnings": ["Nothing tests how far the two crystals would react in time, or whether this interface could be grown. Other faces, endings or oxygen contents can give very different values."], "caution": "Some of these results are doubtful; see the notes after them.", "substrate": {"formula": "CaCO3", "space_group": "R-3c", "lattice_lengths_A": [5.006, 5.006, 16.782], "face": "(21-34)", "cells_in_the_ending": 1, "outer_planes_before_relaxing": "O, O at 0.4 Å, O at 0.8 Å, Ca₂C₂ at 1.2 Å", "on_the_relaxed_bare_face": "each element's outermost atom lies at a depth of 0.0 Å for O, 0.6 Å for C and 0.6 Å for Ca", "hse06_gap_eV": 7.13, "r2scan_rvv10_gap_without_spin_orbit_coupling_eV": 5.76, "spin_orbit_coupling_included": false, "bare_ionisation_energy_eV": 7.48, "bare_electron_affinity_eV": 0.35}, "film": {"formula": "ZnS", "space_group": "F-43m", "lattice_lengths_A": [5.37, 5.37, 5.37], "face": "(110)", "cells_in_the_ending": 1, "outer_planes_before_relaxing": "ZnS, ZnS at 1.9 Å", "on_the_relaxed_bare_face": "each element's outermost atom lies at a depth of 0.0 Å for S and 0.6 Å for Zn", "note": "The lattice lengths are the unstrained crystal's, and the bare levels the strained film's.", "hse06_gap_eV": 3.4, "r2scan_rvv10_gap_without_spin_orbit_coupling_eV": 2.7, "spin_orbit_coupling_included": true, "bare_ionisation_energy_eV": 6.76, "bare_electron_affinity_eV": 3.35}, "fit": "4 cells of ZnS(110) on 1 of CaCO₃(21-34), with [1-12] along [01-1-1], in 79.5 Å² and 200 atoms; the film is strained by +2.0% and −4.4% in the plane and +1.5% along its normal", "values": {"valence_offset_eV": 1.9, "conduction_offset_eV": -1.83, "work_of_separation_J_per_m2": 0.5, "shortest_distance_across_A": 2.02, "interface_dipole_eV": 1.17, "alignment": "straddling (type I), with the lower conduction edge in ZnS and the higher valence edge in ZnS"}, "standard_errors": {}, "definitions": {"valence_offset_eV": "The film's valence edge less the substrate's.", "conduction_offset_eV": "The film's conduction edge less the substrate's.", "work_of_separation_J_per_m2": "The energy to part the interface into two relaxed slabs, with the film still strained.", "shortest_distance_across_A": "The shortest distance between an atom of the substrate and one of the film.", "interface_dipole_eV": "How far joining raises the film's levels against the substrate's, from where a common vacuum level puts them."}, "search": ["the learned potential PET-MAD, with D3's dispersion, relaxed 32 placings, and has a work of separation of 0.50 J/m² for this one", "CaCO₃ ends, before relaxing and in one cell of its face, in O, O at 0.4 Å, O at 0.8 Å, Ca₂C₂ at 1.2 Å", "ZnS ends, before relaxing and in one cell of its face, in ZnS, ZnS at 1.9 Å"], "other_endings": [], "bonding": "shortest distance across 2.02 Å (Zn–O, the film's atom first); contacts within 1.17 times their covalent radii and 0.7 Å of both atoms' shortest: Zn–O 2.5 per nm² at 2.02–2.16 Å, S–Ca 2.5 per nm² at 2.75–2.88 Å, Zn–Ca 1.3 per nm² at 3.34 Å", "structure": {"cell_A": [[6.297, 0.0, 0.0], [-2.316, 12.633, 0.0], [0.0, 0.0, 50.4]], "symbols": "O O O Ca Ca C C O O O O O O Ca Ca C C O O O O O O Ca Ca C C O O O O O O Ca Ca C C O O O O O O Ca Ca C C O O O O O O Ca Ca C C O O O O O O Ca Ca C C O O O O O O Ca Ca C C O O O O O O Ca Ca C C O O O O O O Ca Ca C C O O O O O O Ca Ca C C O O O O O O Ca Ca C C O O O Zn S Zn S Zn S Zn S Zn S Zn S Zn S Zn S Zn S Zn S Zn S Zn S Zn S Zn S Zn S Zn S Zn S Zn S Zn S Zn S Zn S Zn S Zn S Zn S Zn S Zn S Zn S Zn S Zn S Zn S Zn S Zn S Zn S Zn S Zn S Zn S Zn S Zn S Zn S Zn S", "substrate_atoms": 120, "positions_from_the_learned_potential_A": [[-0.44, 5.56, 7.34], [3.1, 11.66, 7.07], [5.56, 1.21, 6.63], [4.72, 3.16, 7.59], [3.46, 9.51, 7.88], [4.79, 6.1, 7.81], [5.29, 0.25, 7.38], [2.55, 2.55, 7.8], [3.79, 5.34, 8.01], [1.78, 7.77, 8.43], [4.7, 7.37, 8.13], [1.34, 9.91, 8.68], [4.81, 0.53, 8.6], [0.55, 11.99, 9.02], [1.6, 5.5, 8.83], [2.13, 2.4, 8.98], [1.16, 8.7, 9.07], [-1.48, 10.79, 9.3], [1.65, 1.25, 9.37], [5.45, 3.27, 9.75], [2.13, 3.39, 9.81], [-0.32, 5.36, 10.24], [0.52, 8.44, 10.16], [4.8, 7.34, 10.52], [5.95, 1.09, 10.52], [4.21, 10.6, 10.4], [5.4, 4.26, 10.56], [2.72, 6.34, 10.87], [3.64, 9.44, 10.56], [1.01, 11.52, 11.25], [4.13, 11.48, 11.33], [3.88, 1.05, 11.62], [4.87, 4.13, 11.72], [2.8, 3.11, 12.02], [1.66, 9.39, 12.01], [2.23, 6.23, 12.04], [1.05, 12.56, 12.03], [0.77, 2.0, 12.38], [1.73, 5.12, 12.43], [-0.9, 7.2, 12.78], [2.24, 7.26, 12.83], [-0.39, 9.34, 13.17], [0.57, 12.46, 13.22], [-1.48, 11.38, 13.56], [-0.33, 5.06, 13.56], [0.25, 1.9, 13.56], [-0.9, 8.22, 13.56], [2.76, 10.3, 13.91], [6.04, 0.79, 13.96], [3.4, 2.86, 14.3], [0.25, 2.93, 14.35], [3.91, 5.01, 14.7], [-1.42, 8.13, 14.75], [2.82, 7.05, 15.09], [3.98, 0.73, 15.09], [2.24, 10.2, 15.09], [3.4, 3.89, 15.09], [0.77, 5.97, 15.44], [1.73, 9.09, 15.48], [-0.9, 11.17, 15.83], [2.24, 11.23, 15.88], [1.92, 0.67, 16.22], [2.89, 3.79, 16.27], [0.83, 2.71, 16.62], [-0.33, 9.03, 16.62], [0.25, 5.87, 16.62], [-0.9, 12.19, 16.62], [5.07, 1.63, 16.96], [-0.26, 4.75, 17.01], [3.4, 6.83, 17.36], [0.25, 6.9, 17.4], [3.91, 8.97, 17.75], [-1.42, 12.09, 17.8], [2.82, 11.01, 18.14], [3.98, 4.7, 18.14], [4.56, 1.54, 18.14], [3.4, 7.86, 18.14], [0.77, 9.93, 18.49], [4.05, 0.42, 18.54], [1.41, 2.5, 18.88], [4.56, 2.56, 18.93], [1.92, 4.64, 19.28], [2.87, 7.77, 19.31], [0.82, 6.64, 19.7], [2.01, 0.34, 19.66], [0.32, 9.83, 19.69], [1.4, 3.53, 19.66], [5.01, 5.69, 20.06], [-0.19, 8.72, 20.09], [3.46, 10.83, 20.44], [0.39, 10.84, 20.48], [-0.01, 0.31, 20.94], [0.86, 3.46, 20.81], [5.14, 2.39, 21.18], [4.01, 8.62, 21.17], [4.4, 5.49, 21.18], [3.47, 11.8, 21.26], [3.09, 1.39, 21.48], [3.84, 4.37, 21.41], [1.32, 6.43, 22.05], [4.36, 6.45, 22.06], [2.09, 8.43, 22.7], [2.98, 11.66, 22.45], [0.99, 10.5, 22.72], [1.91, 4.2, 22.81], [2.4, 1.09, 22.52], [1.58, 7.29, 22.97], [-1.11, 9.52, 22.86], [-0.02, 12.49, 22.89], [5.0, 2.13, 23.65], [1.72, 1.95, 23.16], [-0.4, 4.14, 23.35], [1.29, 6.93, 24.2], [-1.02, 6.29, 24.17], [0.28, 0.25, 23.97], [-1.27, 9.54, 24.15], [4.95, 3.4, 23.8], [-1.17, 8.5, 24.83], [-1.43, 10.7, 24.72], [3.91, 3.99, 24.34], [0.97, 4.64, 43.21], [0.75, 6.8, 43.77], [5.98, 1.22, 41.79], [-0.32, 3.56, 41.68], [0.68, 4.41, 39.76], [2.84, 3.58, 39.8], [1.67, 7.55, 37.86], [-0.32, 3.57, 37.86], [0.68, 4.4, 35.93], [0.68, 6.73, 35.93], [5.98, 1.24, 34.0], [-0.32, 3.57, 34.0], [0.68, 4.4, 32.07], [2.83, 3.57, 32.07], [5.99, 1.25, 30.19], [-0.28, 3.59, 30.15], [0.78, 4.55, 28.28], [2.86, 3.51, 28.31], [0.05, 1.56, 27.01], [-0.08, 3.68, 26.37], [-1.19, 7.8, 43.21], [-1.41, 9.96, 43.77], [3.82, 4.38, 41.79], [3.82, 6.72, 41.68], [4.83, 7.56, 39.76], [0.69, 6.74, 39.8], [-0.48, 10.71, 37.86], [3.82, 6.73, 37.86], [4.82, 7.55, 35.93], [-1.48, 9.89, 35.93], [3.82, 4.4, 34.0], [3.82, 6.73, 34.0], [4.82, 7.55, 32.07], [0.68, 6.73, 32.07], [3.87, 4.42, 30.18], [3.81, 6.74, 30.16], [4.79, 7.48, 28.17], [0.71, 6.86, 28.09], [4.01, 4.25, 26.49], [3.71, 6.51, 26.41], [2.96, 10.95, 43.21], [5.05, 0.48, 43.77], [1.67, 7.54, 41.79], [1.67, 9.88, 41.68], [2.67, 10.72, 39.76], [-1.46, 9.9, 39.8], [5.98, 1.24, 37.86], [1.67, 9.89, 37.86], [2.67, 10.71, 35.93], [4.98, 0.41, 35.93], [1.67, 7.55, 34.0], [1.67, 9.89, 34.0], [2.67, 10.71, 32.07], [-1.48, 9.89, 32.07], [1.65, 7.58, 30.1], [1.68, 9.91, 30.1], [2.63, 10.62, 28.05], [-1.52, 9.83, 28.22], [1.82, 7.75, 26.08], [1.71, 10.04, 26.0], [3.12, 1.48, 43.21], [2.9, 3.64, 43.77], [-0.48, 10.7, 41.79], [1.83, 0.41, 41.68], [2.84, 1.25, 39.76], [5.0, 0.42, 39.8], [3.82, 4.4, 37.86], [1.83, 0.41, 37.86], [2.83, 1.24, 35.93], [2.83, 3.57, 35.93], [-0.48, 10.71, 34.0], [1.83, 0.41, 34.0], [2.83, 1.24, 32.07], [4.98, 0.41, 32.07], [-0.5, 10.67, 30.12], [1.82, 0.37, 30.18], [2.84, 1.21, 28.29], [4.97, 0.36, 28.29], [-0.42, 10.8, 26.47], [1.89, 0.5, 26.32]], "relaxed_positions_A": [[-0.44, 5.56, 7.34], [3.1, 11.66, 7.07], [5.56, 1.21, 6.63], [4.72, 3.16, 7.59], [3.46, 9.51, 7.88], [4.79, 6.1, 7.81], [5.29, 0.25, 7.38], [2.55, 2.55, 7.8], [3.79, 5.34, 8.01], [1.78, 7.77, 8.43], [4.7, 7.37, 8.13], [1.34, 9.91, 8.68], [4.81, 0.53, 8.6], [0.55, 11.99, 9.02], [1.6, 5.5, 8.83], [2.13, 2.4, 8.98], [1.16, 8.7, 9.07], [-1.48, 10.79, 9.3], [1.65, 1.25, 9.37], [5.45, 3.27, 9.75], [2.13, 3.39, 9.81], [-0.32, 5.36, 10.24], [0.52, 8.44, 10.16], [4.8, 7.34, 10.52], [5.95, 1.09, 10.52], [4.21, 10.6, 10.4], [5.4, 4.26, 10.56], [2.72, 6.34, 10.87], [3.64, 9.44, 10.56], [1.01, 11.52, 11.25], [4.13, 11.48, 11.33], [3.88, 1.05, 11.62], [4.87, 4.13, 11.72], [2.8, 3.11, 12.02], [1.66, 9.39, 12.01], [2.23, 6.23, 12.04], [1.05, 12.56, 12.03], [0.77, 2.0, 12.38], [1.73, 5.12, 12.43], [-0.9, 7.2, 12.78], [2.24, 7.26, 12.83], [-0.39, 9.34, 13.17], [0.57, 12.46, 13.22], [-1.48, 11.38, 13.56], [-0.33, 5.06, 13.56], [0.25, 1.9, 13.56], [-0.9, 8.22, 13.56], [2.76, 10.3, 13.91], [6.04, 0.79, 13.96], [3.4, 2.86, 14.3], [0.25, 2.93, 14.35], [3.91, 5.01, 14.7], [-1.42, 8.13, 14.75], [2.82, 7.05, 15.09], [3.98, 0.73, 15.09], [2.24, 10.2, 15.09], [3.4, 3.89, 15.09], [0.77, 5.97, 15.44], [1.73, 9.09, 15.48], [-0.9, 11.17, 15.83], [2.24, 11.23, 15.88], [1.92, 0.67, 16.22], [2.89, 3.79, 16.27], [0.83, 2.71, 16.62], [-0.33, 9.03, 16.62], [0.25, 5.87, 16.62], [-0.9, 12.19, 16.62], [5.07, 1.63, 16.96], [-0.26, 4.75, 17.01], [3.4, 6.83, 17.36], [0.25, 6.9, 17.4], [3.91, 8.97, 17.75], [-1.42, 12.09, 17.8], [2.82, 11.01, 18.14], [3.98, 4.7, 18.14], [4.56, 1.54, 18.14], [3.4, 7.86, 18.14], [0.77, 9.93, 18.49], [4.05, 0.42, 18.54], [1.41, 2.5, 18.88], [4.56, 2.56, 18.93], [1.92, 4.64, 19.28], [2.86, 7.77, 19.31], [0.81, 6.64, 19.71], [2.01, 0.34, 19.67], [0.32, 9.83, 19.69], [1.4, 3.53, 19.66], [4.99, 5.7, 20.05], [-0.21, 8.72, 20.08], [3.48, 10.84, 20.41], [0.4, 10.83, 20.49], [-0.01, 0.32, 20.95], [0.85, 3.47, 20.81], [5.14, 2.4, 21.19], [3.99, 8.63, 21.17], [4.38, 5.5, 21.17], [3.46, 11.8, 21.26], [3.08, 1.41, 21.47], [3.82, 4.38, 21.39], [1.3, 6.43, 22.03], [4.32, 6.45, 22.05], [2.07, 8.43, 22.69], [2.96, 11.64, 22.43], [0.98, 10.51, 22.76], [1.91, 4.21, 22.82], [2.39, 1.1, 22.5], [1.56, 7.29, 22.96], [-1.12, 9.53, 22.84], [-0.04, 12.51, 22.86], [4.97, 2.13, 23.63], [1.7, 1.97, 23.15], [-0.42, 4.13, 23.31], [1.27, 6.93, 24.18], [-1.04, 6.27, 24.16], [0.27, 0.26, 23.94], [-1.28, 9.53, 24.13], [4.93, 3.4, 23.78], [-1.22, 8.49, 24.8], [-1.41, 10.7, 24.7], [3.9, 4.01, 24.32], [0.96, 4.63, 43.22], [0.74, 6.79, 43.78], [5.97, 1.21, 41.8], [-0.32, 3.56, 41.69], [0.68, 4.4, 39.77], [2.84, 3.57, 39.81], [1.67, 7.55, 37.87], [-0.32, 3.56, 37.87], [0.67, 4.39, 35.94], [0.67, 6.72, 35.94], [5.97, 1.23, 34.01], [-0.32, 3.56, 34.01], [0.67, 4.39, 32.08], [2.82, 3.56, 32.08], [5.98, 1.24, 30.21], [-0.28, 3.59, 30.15], [0.77, 4.55, 28.3], [2.85, 3.5, 28.32], [0.05, 1.57, 27.01], [-0.08, 3.69, 26.36], [-1.19, 7.79, 43.22], [-1.41, 9.95, 43.78], [3.82, 4.37, 41.8], [3.82, 6.71, 41.69], [4.82, 7.56, 39.77], [0.68, 6.73, 39.81], [-0.49, 10.7, 37.87], [3.82, 6.72, 37.87], [4.82, 7.55, 35.94], [-1.48, 9.88, 35.94], [3.82, 4.39, 34.01], [3.82, 6.72, 34.01], [4.82, 7.55, 32.08], [0.67, 6.72, 32.08], [3.86, 4.41, 30.2], [3.81, 6.73, 30.16], [4.78, 7.49, 28.17], [0.69, 6.85, 28.1], [4.01, 4.25, 26.51], [3.7, 6.5, 26.4], [2.95, 10.95, 43.22], [5.05, 0.47, 43.78], [1.66, 7.53, 41.8], [1.67, 9.87, 41.69], [2.67, 10.71, 39.77], [-1.47, 9.89, 39.81], [5.97, 1.23, 37.87], [1.67, 9.88, 37.87], [2.66, 10.7, 35.94], [4.98, 0.41, 35.94], [1.67, 7.55, 34.01], [1.67, 9.88, 34.01], [2.66, 10.7, 32.08], [-1.48, 9.88, 32.08], [1.65, 7.57, 30.12], [1.67, 9.91, 30.1], [2.61, 10.62, 28.06], [-1.53, 9.83, 28.22], [1.8, 7.75, 26.11], [1.69, 10.03, 26.0], [3.12, 1.47, 43.22], [2.9, 3.63, 43.78], [-0.49, 10.69, 41.8], [1.83, 0.4, 41.69], [2.83, 1.24, 39.77], [4.99, 0.42, 39.81], [3.82, 4.39, 37.87], [1.83, 0.41, 37.87], [2.82, 1.23, 35.94], [2.82, 3.56, 35.94], [-0.49, 10.7, 34.01], [1.83, 0.41, 34.01], [2.82, 1.23, 32.08], [4.98, 0.41, 32.08], [-0.51, 10.66, 30.14], [1.81, 0.36, 30.19], [2.83, 1.2, 28.29], [4.97, 0.36, 28.29], [-0.44, 10.8, 26.47], [1.9, 0.5, 26.3]], "largest_force_eV_per_A": 0.196}, "notes_on_the_results": {"warnings": ["The joined cell has rearranged, moving an atom of O in CaCO₃ by 2.0 Å, and another search could end elsewhere.", "Alone, the slab of CaCO₃ has rearranged, moving an atom of O by 2.1 Å, much as in the joined cell. Its bare levels are that slab's, and the work is measured against it."]}, "run_times": ["structure search with the learned potential PET-MAD and D3 (200 atoms): 766 s on 16 vCPUs (Intel Xeon).", "r²SCAN+rVV10 potentials and edges of a bulk crystal in our DFT code, 2 runs (2 to 10 atoms): 4 to 12 s each on 16 vCPUs (AMD EPYC, Intel Xeon).", "HSE06 band edges of a bulk crystal in our DFT code, 2 runs (2 to 10 atoms): 6 to 9 s each on 16 vCPUs (AMD EPYC, Intel Xeon).", "r²SCAN+rVV10 relaxation of a slab in our DFT code, 3 runs (80 to 200 atoms): 54 to 1,252 s each on 16 vCPUs (AMD EPYC, Intel Xeon).", "r²SCAN+rVV10 single point of a slab in our DFT code, 3 runs (80 to 200 atoms): 53 to 194 s each on 16 vCPUs (AMD EPYC)."]}